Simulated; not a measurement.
{"reaction": "RuO4 + HOSiH2OSiH2OH → RuO3(OSiH2OSiH2OH)(OH)", "site": "HOSiH2OSiH2OH stands for a pair of neighbouring silanols. The surface is silica.", "what": "Addition across Ru=O. It was sought as a relay, in which the first OH binds to the molecule's centre and gives its H to the second OH, which gives its own to the ligand.", "about": "In area-selective deposition, unwanted growth often starts at a few sites or flaws of the surface that should stay bare. This is one first reaction at such a site, of a precursor, a fragment of one, an inhibitor, a co-reactant or a by-product. The second reactant is a small molecule that stands for one site of a surface, and its other groups only cap the bonds that would go on into the solid. It's free in the gas, so it lacks the solid's stiffness, crowding and neighbouring sites, and a cap that bends round and binds can set a value or a trend. Each molecule is taken as a monomer, though some dimerise, as many of Al's do. The entropies and rates are those of two free molecules, so they don't give a chance of sticking to a surface. The reaction was listed by rule, so the same pair may react faster in another way, and its molecules may never have been made. A complex may be held by a cap, and needn't be the lowest. Formulas show which atoms were joined at the start, and no multiple bonds.", "method": {"program": "PySCF 2.15.1, in Gaussian basis sets with density fitting. Elements beyond Kr have scalar-relativistic core potentials, and lighter ones no relativity.", "search": "The learned potential OrbMol-v2 searched each molecule's shapes, conformers and spins. It sought the path from random guesses with the bonds half made, and by drawing the free molecules together, and followed each saddle down on both sides. Isomers of one complex are taken to interconvert freely.", "structures": "The lowest few forms of each molecule and the lowest path's saddles were relaxed in ωB97X-D3(BJ), in def2-TZVP with def2-SVP on C and H. So were that path's intermediates, and the reactants' complex and the deepest one where the potential binds them by over 34 kJ/mol, in one whole spin. That functional also gave the harmonic vibrations (by finite differences), the dipoles, the Mayer bond orders and the Hirshfeld charges, whose free atoms are spherical, spin-restricted Hartree–Fock ones. A structure that is marked as repeated is ωB97X-V's instead, as are its vibrations.", "energies": "Single points on those structures in def2-TZVPD, with no counterpoise correction. ωB97M-V is the main method, and each molecule has the spin that is lowest in it. Open shells are unrestricted, and so is a singlet saddle, pair's complex or molecule with a partly filled d shell, where ωB97X-D3(BJ) finds that lower. Those states were tested for stability only in that functional, from which the others start. The d⁰ molecules of Cr, Ru and Os were tested too, unless a doubt says otherwise, but are taken as open shells only where all four functionals prefer that by 8 kJ/mol or more, since exact exchange favours it. Other singlet molecules are restricted and untested. r²SCAN has no exact exchange, and usually puts barriers too low. Spin–orbit coupling is left out, but for the levels of free O, OH and halogen atoms, which are from separate first-order PBE0 runs in our DFT code.", "CCSD(T)": "On restricted Hartree–Fock orbitals with a frozen core, in def2-TZVPP, plus MP2's change on going to def2-QZVPP. It isn't extrapolated to a complete basis. Transition metals' outer s and p shells, and the d shells of Ga to Br and In to I, are correlated in these valence bases with no counterpoise correction, which overbinds their saddles and complexes (by up to 26 kJ/mol, or 39%, in a few tests in MP2).", "thermal_terms": "Ideal gases at 1 bar, of rigid rotors with unscaled harmonic vibrations, each in one conformer. The entropy of modes under about 100 cm⁻¹ is damped by Grimme's formula. All the methods share these terms.", "rates": "Transition-state theory from the free reactants over each saddle, with Eckart's tunnelling. That is in series with their meeting, as hard spheres 5 Å across, and with the products' parting, by detailed balance with such a meeting (or for a single product, with its falling apart at kT/h). They're forward rates, in the limit of high pressure, with any complex in a steady state. An error of 10 kJ/mol changes one eightfold at 300 °C. The shared entropies' error can be tenfold too, and isn't in the spread."}, "known_errors": ["Against measurements on small molecules, ωB97M-V missed three of our five marks. Its reaction enthalpies are off by 7 kJ/mol on average (8%) in 27 cases with no transition metal, which passed, and by 20 (24%) in 14 with one, which missed. Its 16 rates of abstraction are off threefold on average, which passed. Its 12 other rates are off twentyfold, and their changes between like cases by 106%, which missed. The worst are its only two of transition metals: Ti(NMe2)4 with NH3 is ten million times too slow, for no known reason, and Fe(CO)4 with H2, which changes spin, 20,000 times too fast. Its 20 activation energies are off by 7 kJ/mol (42%), which missed. In that order CCSD(T), which lacks that Ti case, is off by 6%, 16%, elevenfold, eightfold and 21%. Four more cases have no calculated rate. Nearly all the rates are of silanes and germanes, and none is of Mo, W, Ru, Rh or Ir, nor of an exchange between centres, a silylation, an addition to an oxo or a transfer of O.", "In 47 random cases with a rate, most of them small, a separate search from other random starts gave one over ten times higher in 1 (2%), by 300,000 times, and over ten times lower in 2.", "DFT refines only the potential's lowest saddle for a stage, unless that fails. ", "No site's model was checked against a measurement on a surface. So a small difference between two sites may be chance."], "molecules": {"RuO4": {"spin": "singlet", "charges_e": ["Ru +1.07"], "dipole_D": 0.0, "symmetry_number": 12}, "HOSiH2OSiH2OH": {"spin": "singlet", "reacting_bonds": ["H–O 0.97 Å, order 0.93", "H–O 0.96 Å, order 0.94"], "dipole_D": 2.44, "symmetry_number": 1}, "RuO3(OSiH2OSiH2OH)(OH)": {"repeated": "So it was repeated in ωB97X-V, which gave any structure and vibrations here. ", "spin": "singlet", "reacting_bonds": ["Ru–O 1.98 Å, order 0.69", "H–O 0.97 Å, order 0.93", "H–O 0.96 Å, order 0.92"], "charges_e": ["Ru +1.06"], "dipole_D": 1.44, "symmetry_number": 1}}, "the_parted_bond_in_the_product": "H–O 3.30 Å, order 0.00", "reaction_enthalpy_at_298_K_kJ_mol": {"ωB97M-V": 86.3, "PW6B95-D3(BJ)": 80.3, "PBE0-D3(BJ)": 85.3, "r²SCAN-D4": 68.3, "range": "18.0 kJ/mol, 22% of their mean size", "signs": "agree"}, "of_which_zero_point_kJ_mol": 7.4, "reaction_entropy_at_298_K_J_mol_K": -180.3, "ωB97M-V_reaction_free_energy_at_1_bar_kJ_mol": {"100 °C": 153.8, "200 °C": 172.0, "300 °C": 189.9, "400 °C": 207.7}, "paths": [{"whole_spin": "singlet", "tries": 176, "path": "The lowest found. A lower one may exist.", "stages": [{"saddle_between": "the reactants' complex and the product, by descents in DFT", "imaginary_mode_cm-1": "757i", "enthalpy_over_the_free_reactants_at_298_K_kJ_mol": {"ωB97M-V": 126.3, "PW6B95-D3(BJ)": 125.2, "PBE0-D3(BJ)": 113.1, "r²SCAN-D4": 96.6, "CCSD(T)": 120.0, "range": "29.7 kJ/mol, 26% of their mean size", "signs": "agree"}, "of_which_zero_point_kJ_mol": -4.1, "entropy_at_298_K_J_mol_K": -197.6, "parting": ["H–O 1.53 Å, order 0.19", "H–O 1.26 Å, order 0.44"], "forming": ["Ru–O 2.22 Å, order 0.50", "H–O 1.16 Å, order 0.57", "H–O 1.04 Å, order 0.77"], "charge_on_the_first_reactants_atoms_e": 0.12, "structure_Å": "Ru 0.00 0.00 0.00; O -1.15 0.05 1.18; O -0.51 -0.23 -1.68; O 1.32 0.93 0.31; O 0.60 -1.54 0.15; O -0.83 2.01 -0.43; H -0.63 2.18 -1.94; Si -2.34 2.54 -0.20; H -3.14 1.67 0.69; H -2.35 3.94 0.30; O -3.10 2.56 -1.69; Si -2.47 2.26 -3.16; H -2.49 3.46 -4.01; H -3.12 1.10 -3.82; O -0.85 1.83 -2.89; H -0.70 0.69 -2.36"}]}], "rates": {"°C": [100, 200, 300, 400], "log10_rate_constant_cm3_per_molecule_and_s": {"ωB97M-V": [-34.3, -30.4, -27.9, -26.1], "PW6B95-D3(BJ)": [-34.1, -30.3, -27.8, -26.0], "PBE0-D3(BJ)": [-32.4, -29.0, -26.7, -25.0], "r²SCAN-D4": [-30.1, -27.1, -25.2, -23.8], "range": [4.2, 3.3, 2.7, 2.3]}, "ωB97M-V_log10_chance_per_collision": [-24.7, -20.9, -18.4, -16.6], "ωB97M-V_limited_at_300_°C_by": "a saddle", "ωB97M-V_tunnelling_factor_at_the_highest_saddle": [1.5, 1.3, 1.2, 1.1]}, "doubts": ["Only paths on which the neighbouring OH passes the proton on were sought here, and the direct one may be lower.", "Some of these results are doubtful; see the notes after them."], "notes_on_the_results": {"doubts": ["In the product the new group has bent back and binds the metal again (Ru–O 2.79 Å, order 0.14), which lowers its enthalpy and entropy. A surface may not allow that, unless it's by a neighbouring group of the site itself.", "In ωB97X-D3(BJ) RuO3(OSiH2OSiH2OH)(OH) has a singlet form at least 91 kJ/mol lower, in which a new O–O bond has formed, so it may not last.", "RuO3(OSiH2OSiH2OH)(OH) also has a triplet, whose energy over the closed shell in kJ/mol is -12 in ωB97M-V, +3 in PW6B95-D3(BJ), +4 in PBE0-D3(BJ), +48 in r²SCAN-D4. Exact exchange favours such states, and the functionals don't all clearly prefer it, so every method's values are for the closed shell."]}, "run_times": ["search over shapes, conformers and spins, with the learned potential OrbMol-v2, 3 runs (5 to 16 atoms): 20 to 174 s each on 4 vCPUs (AMD EPYC, Intel Xeon).", "ωB97X-D3(BJ) relaxations and vibrations, and single points in four functionals, in PySCF, 3 runs (5 to 11 atoms): 175 to 1,691 s each on 8 vCPUs (AMD EPYC).", "ωB97X-D3(BJ) relaxations and vibrations, and single points in four functionals, in PySCF, 4 runs (16 atoms): 2,624 to 7,949 s each on 16 vCPUs (AMD EPYC, Intel Xeon).", "search for a reaction's path, with the learned potential OrbMol-v2, 2 runs (16 atoms): 500 to 714 s each on 16 vCPUs (AMD EPYC).", "ωB97X-D3(BJ) saddle search and vibrations, and single points in four functionals, in PySCF (16 atoms): 3,849 s on 16 vCPUs (AMD EPYC).", "CCSD(T) in a triple-zeta basis, and MP2 in that and a quadruple-zeta one, in PySCF, 2 runs (16 atoms): 275 to 6,982 s each on 32 vCPUs (AMD EPYC).", "CCSD(T) in a triple-zeta basis, and MP2 in that and a quadruple-zeta one, in PySCF, 2 runs (5 to 11 atoms): 329 to 599 s each on 8 vCPUs (AMD EPYC).", "ωB97X-V relaxations and vibrations, and single points in four functionals, in PySCF (16 atoms): 2,503 s on 32 vCPUs (Intel Xeon)."]}